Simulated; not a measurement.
{"formula": "Sr5Ru2N7", "space_group": "P-1", "property": "altermagnetism and spin splitting", "method": {"name": "r²SCAN", "program": "dft", "known_error": "Its classing of a given order agreed with a second analysis for all 137 antiferromagnets in our tests, so it is as sure as the calculated order and structure."}, "notes": ["These values belong to the calculated collinear order, which may well not be the real one, and another order would have others.", "The remaining notes are on the crystal's structure and ground state.", "r²SCAN can choose the wrong magnetic order, or give one to a crystal that really has none."], "caution": "The crystal's structure or ground state is in some doubt; see the notes after the results.", "values": {"is_altermagnet": false, "largest_spin_moment_within_a_sphere_μB": 0.67}, "structure": {"cell": {"a": 6.425, "b": 9.229, "c": 9.117, "alpha": 114.58, "beta": 98.93, "gamma": 90.34}, "sites": [["Sr", "2i", 0.1004, 0.2094, 0.0905], ["Sr", "2i", 0.202, 0.4144, 0.8509], ["Sr", "2i", 0.2293, 0.0044, 0.4204], ["Sr", "2i", 0.3595, 0.5901, 0.3339], ["Sr", "2i", 0.3893, 0.8501, 0.7667], ["Ru", "2i", 0.0834, 0.3446, 0.4747], ["Ru", "2i", 0.3838, 0.778, 0.0855], ["N", "2i", 0.0468, 0.5474, 0.6546], ["N", "2i", 0.084, 0.8141, 0.5244], ["N", "2i", 0.1442, 0.6725, 0.0994], ["N", "2i", 0.2673, 0.9481, 0.0485], ["N", "2i", 0.3407, 0.2898, 0.4137], ["N", "2i", 0.4471, 0.1514, 0.7121], ["N", "2i", 0.4712, 0.3486, 0.0774]], "relaxed_in": "r²SCAN", "starting_structure": "a guess, made by putting other elements into another crystal's structure, and relaxing or resizing it with learned potentials"}, "ground_state": {"method": "r²SCAN", "program": "dft", "energy_above_hull_meV_per_atom": 0, "magnetic_order": "antiferromagnetic"}, "notes_on_the_results": {"notes": ["In the calculated order, spins are opposed in all of the Ru2–Ru2 pairs at 5.02 Å and in none at 5.24 Å. An element's sites are numbered as they come in the structure. The real crystal's pattern can be another.", "It isn't an altermagnet, since a translation takes one spin's atoms to the other's, which makes the two spins' bands the same at every k-point. None of the orders that were searched is one.", "The remaining notes are on the crystal's structure and ground state.", "Without a U, the gap in r²SCAN of a compound with moments on an open d shell can be several times too narrow.", "The ground state leaves out spin–orbit coupling, which is strong on Ru, and can change or remove the moments, and with them the order and any gap."]}}